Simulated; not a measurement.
{"material": "Pbcn ZnTa₂O₆(010) on Pm-3m Sr₃BiN(110)", "family": "junctions of semiconductors and insulators", "design": {"substrate": "Sr3BiN", "film": "ZnTa2O6", "fit": 1}, "method": "Our DFT code. r²SCAN+rVV10 with PAW at 480 eV and a dipole correction, on two stoichiometric slabs that meet at one interface, in vacuum. A metal's slab is about 12 Å thick, and another's about 18 to 22 Å, or less in the densest crystals. The learned potential PET-MAD, with D3, thins the strained film, relaxes each slab's far face, and searches the placings of a few stored endings. It moves a magnetic metal, and some other magnets, only as a whole, and those thin as a usual metal does. For up to three pairs of endings, DFT then relaxes up to 6 Å on each side of the interface, with the rest of the film rigid, and the same atoms of each slab alone. The values are those of the pair with the highest work of separation less the cost of its two cuts, which is the potential's less what the bare slabs gain in DFT. Band edges are the unstrained bulk crystals' in HSE06, plus spin–orbit shifts from r²SCAN in VASP where an element is as heavy as Cu (in a magnet, only with Se, Br, Te or I). They are lined up by the atoms' potentials in each slab's middle, and followed to the interface along any field there. Where a metal's carriers enter r²SCAN's own bands, they are read just behind the relaxed atoms. The crystals were relaxed once beforehand in VASP's r²SCAN+rVV10, and PET-MAD ranked their faces.", "check_against_measurements": {"summary": "The valence offsets were compared with published measurements on 103 pairs, whatever face was measured, and the conduction offsets on 40, many of them derived from measured gaps. They were 0.91 and 0.93 eV off (root mean square). Half of the valence offsets were within 0.38 eV, but 19 missed by over 1 eV, and the worst by 3.9 eV. Sorted afterwards, those with a face that is said to be made neutral by a partly filled plane, or with a warning of a field, did no better than predicting no change, and those with a gap of over 6 eV were about 1.2 eV off. The work and the dipole are unchecked. About a fifth of the library was added after this comparison: most of its magnets, ordered alloys and semimetals, every crystal of over 24 atoms, and those with Pr, Nd or a noble gas.", "properties": {"valence offset": {"bar": "missed, with a mean error in a change of 0.92 eV, against a bar of 0.35 and 1.76 for predicting no change", "least_change_taken_as_resolved": "0.95 eV"}, "conduction offset": {"bar": "missed, with a mean error in a change of 0.70 eV, against a bar of 0.35 and 1.42 for predicting no change", "least_change_taken_as_resolved": "0.95 eV"}}}, "no_result": "The band edges of bulk ZnTa₂O₆ couldn't be calculated, so no DFT was run on the interface. The electrons did not reach self-consistency.", "run_times": ["r²SCAN+rVV10 potentials and edges of a bulk crystal in our DFT code, 2 runs (5 to 36 atoms): 5 to 16 s each on 16 vCPUs (AMD EPYC, Intel Xeon).", "HSE06 band edges of a bulk crystal in our DFT code (5 atoms): 6 s on 16 vCPUs (AMD EPYC).", "HSE06 band edges of a bulk crystal in our DFT code (36 atoms): 21 s on 60 vCPUs (AMD EPYC).", "structure search with the learned potential PET-MAD and D3 (222 atoms): 839 s on 16 vCPUs (AMD EPYC)."]}